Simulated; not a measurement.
{"formula": "La7Pt2Ag", "space_group": "P4/mbm", "property": "magnetic ground state among collinear orders", "method": {"name": "r²SCAN", "program": "dft", "known_error": "On metals with no moment on V to Ni or in an f shell in our tests, it told rightly whether a magnet has a net moment or is an antiferromagnet in 4 of 7, gave moments to 7 of 18 that have no magnetic order, and made weak magnets' moments several times too large. Its competing phases and elements may have used any of our builds. Put on one zero, their energies agreed within 0.13 meV per atom in nine of ten, but about one magnetic run in fifty ended in another state."}, "notes": ["The moments are spins alone, and a site's is that within a sphere whose radius is about 0.4 of its atom's shortest bond.", "A label such as La2 counts that element's sites, in the structure's order.", "The values leave out spin–orbit coupling."], "caution": "Some of these results are doubtful; see the notes after them.", "values": {"magnetic_order": "antiferromagnetic", "kind_of_order_is_decided_in_this_method": true, "net_moment_μB_per_formula_unit": 0.0, "site_moments_μB": {"La2": [0.05, -0.05]}, "list_of_orders": [{"order": "the ground state's order", "energy_meV_per_magnetic_atom": -11.8}, {"order": "no moments", "energy_meV_per_magnetic_atom": 0}]}, "structure": {"cell": {"a": 12.637, "c": 3.926}, "sites": [["La", "2c", 0, 0.5, 0.5], ["La", "4g", 0.1807, 0.6807, 0], ["La", "8j", 0.0589, 0.2052, 0.5], ["Pt", "4g", 0.3675, 0.8675, 0], ["Ag", "2a", 0, 0, 0]], "relaxed_in": "r²SCAN", "starting_structure": "a guess, made by putting other elements into another crystal's structure, and relaxing or resizing it with learned potentials"}, "ground_state": {"method": "r²SCAN", "program": "dft", "energy_above_hull_meV_per_atom": 0}, "notes_on_the_results": {"notes": ["By their coarse meshes of k-points, the list's energies can be several meV off.", "Spins are parallel out to 3.84 Å, and opposed in all of the La2–La3 pairs at 3.89 Å and in none of the La2–La2 pairs at 3.93 Å. The spins form alternating (100) layers, 1.4 to 4.9 Å apart. Only some starts reach its moments, and DFT often gives such a metal moments that the real one lacks, so this one's may not be real.", "This is the lowest state found from eight collinear starts. The list's distances and energies, per magnetic atom, are from rougher runs with fewer k-points, on the structure relaxed from parallel spins. With the two compared states relaxed and with the full k-points, this state lies 12.1 meV per magnetic atom below the state without moments. The atoms that count as magnetic here are 4/7 of the La."]}}